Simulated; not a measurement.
{"material": "Cmcm TiSi₂(001) on Pnma MgB₄(001)", "family": "metals on semiconductors and insulators", "design": {"substrate": "MgB4", "film": "TiSi2 Cmcm", "fit": 1}, "method": "One abrupt interface between two stoichiometric slabs in vacuum, at 0 K, with the film strained to the substrate. Indices are on the axes of each space group's standard setting. Each crystal was relaxed beforehand in r²SCAN+rVV10 in VASP. The learned potential PET-MAD ranked its faces and endings, and with D3 chose the arrangement, and but for magnetic metals and some other magnets set the film's thinning and inner displacements and each slab's far face, which DFT holds as they are. r²SCAN+rVV10 in our DFT code (PAW, 480 eV, dipole correction) relaxed up to 6 Å on each side of the interface, and the same atoms of each slab alone, for up to three pairs of endings. The values are those of the pair with the highest work of separation less the cost of its two cuts, which is the potential's less what the bare slabs gain in DFT. Band edges are those of the unstrained bulk crystals in HSE06, plus any spin–orbit shift from r²SCAN in VASP, lined up by the atoms' potentials in each slab's middle, and followed to the interface along any field there.", "check_against_measurements": {"summary": "The barriers were compared with published measurements on 249 pairs, whatever face was measured and with a pair's two barriers related by its measured gap, and were 0.45 eV off for electrons and 0.53 for holes (root mean square), with the largest misses on wide gaps. Their differences between two substrates under one metal beat predicting none, though for electrons only narrowly without the gaps of over 5 eV, but those between two metals on one substrate didn't: they were 0.44 eV off against 0.38, though 70% of those measured at 0.2 eV or more had the right sign. The works were compared with those of 62 pairs, mostly from liquid drops on ceramics or glass and then raised by 28% (the median by which the solid metals' calculated surface energies exceed their liquids' measured surface tensions), and were 0.76 J/m² too high on average, most of all on nitrides, SiC and diamond, and their differences were worse than predicting none (1.04 against 0.54 J/m²). The dipole is unchecked. Where two metals' barriers were calculated to differ by 0.65 eV or more, the measured difference was typically a third of that, so a ranking of metals is the calculation's, and may not hold in real contacts. The 25 electron barriers that were calculated at 0.6 eV or less, with 1.5 eV or more for holes, were 0.5 eV too low on average. About a fifth of the library was added after this comparison: most of its magnets, ordered alloys and semimetals, every crystal of over 24 atoms, and those with Pr, Nd or a noble gas. Eleven electron barriers with those metals, seven of them Cr's, were then 0.77 eV off, or 0.43 without Cr on BN, which was 2.2 eV too low. Three more were stopped unfinished.", "properties": {"electron barrier": {"bar": "missed, with an error in a change of substrate of 0.63 eV, against a bar of 0.40 and 1.31 for predicting no change", "least_change_taken_as_resolved": "0.65 eV"}, "hole barrier": {"bar": "missed, with an error in a change of substrate of 0.80 eV, against a bar of 0.40 and 1.71 for predicting no change", "least_change_taken_as_resolved": "0.8 eV"}}, "failed": {"a barrier's change between two metals on one substrate": "an error of 0.44 eV, against a bar of 0.40 and 0.38 for predicting no change", "work of separation": "an error in a change of 1.04 J/m², against a bar of 0.45 and 0.54 for predicting no change"}}, "known_limit": "Against measurements of liquid metals on crystals with a gap, this method's works of separation did worse than predicting no change. They are those of ideal, clean faces, and can be many times the measured ones, above all on diamond, SiC and nitrides.", "warnings": ["Nothing tests how far the two crystals would react in time, or whether this interface could be grown. Other faces, endings or oxygen contents can give very different values."], "caution": "Some of these results are doubtful; see the notes after them.", "substrate": {"formula": "MgB4", "space_group": "Pnma", "lattice_lengths_A": [5.467, 4.377, 7.393], "face": "(001)", "cells_in_the_ending": 1, "outer_planes_before_relaxing": "B₂, MgB₂ at 0.6 Å, MgB₂ at 2.2 Å, B₂ at 2.8 Å", "on_the_relaxed_bare_face": "each element's outermost atom lies at a depth of 0.0 Å for B and 0.2 Å for Mg", "hse06_gap_eV": 0.67, "r2scan_rvv10_gap_without_spin_orbit_coupling_eV": 0.44, "spin_orbit_coupling_included": false, "bare_ionisation_energy_eV": 4.47, "bare_electron_affinity_eV": 3.8}, "film": {"formula": "TiSi2", "space_group": "Cmcm", "lattice_lengths_A": [3.522, 13.501, 3.563], "face": "(001)", "cells_in_the_ending": 1, "outer_planes_before_relaxing": "TiSi₂, TiSi₂ at 1.8 Å", "on_the_relaxed_bare_face": "each element's outermost atom lies at a depth of 0.0 Å for Si and 0.2 Å for Ti", "note": "The lattice lengths are the unstrained crystal's, and the bare levels the strained film's.", "bare_work_function_eV": 4.57}, "fit": "2 cells of TiSi₂(001) on 2 of MgB₄(001), with [100] along [1-10], in 47.9 Å² and 162 atoms; the film is strained by +2.2% and −1.5% in the plane and +0.1% along its normal", "values": {"electron_barrier_eV": 0.72, "hole_barrier_eV": -0.05, "work_of_separation_J_per_m2": 2.98, "shortest_distance_across_A": 2.01, "interface_dipole_eV": 0.05}, "standard_errors": {"electron_barrier_eV": 0.2, "hole_barrier_eV": 0.2, "interface_dipole_eV": 0.2}, "definitions": {"electron_barrier_eV": "The substrate's conduction edge less the Fermi level.", "hole_barrier_eV": "The Fermi level less the substrate's valence edge.", "work_of_separation_J_per_m2": "The energy to part the interface into two relaxed slabs, with the film still strained.", "shortest_distance_across_A": "The shortest distance between an atom of the substrate and one of the film.", "interface_dipole_eV": "How far joining raises the film's levels against the substrate's, from where a common vacuum level puts them.", "standard_errors": "Rough allowances for tied endings, a field in a slab, charge in r²SCAN's bands or a semimetal's gap on the k-mesh. They aren't statistical, and leave out the method's own error."}, "search": ["the learned potential PET-MAD, with D3's dispersion, relaxed 32 placings of 2 pairs of endings, and has a work of separation of 3.09 J/m² for this one", "MgB₄ ends, before relaxing and in one cell of its face, in B₂, MgB₂ at 0.6 Å, MgB₂ at 2.2 Å, B₂ at 2.8 Å", "TiSi₂ ends, before relaxing and in one cell of its face, in TiSi₂, TiSi₂ at 1.8 Å"], "other_endings": ["in the same DFT with MgB₄ ending in MgB₂, B₂ at 0.7 Å, B₂ at 1.6 Å, MgB₂ at 2.2 Å, which ranks 0.60 J/m² behind: electron barrier 0.79 eV, hole barrier −0.11 eV, dipole +0.58 eV and work of separation 2.58 J/m², with a bare ionisation energy of 3.87 eV for MgB₄ and Si–B nearest across (its joined cell's furthest atom, of Mg, moved 0.45 Å; less sure, for charge in r²SCAN's own bands, a negative barrier and states deep in a bare slab's gap)"], "bonding": "shortest distance across 2.01 Å (Si–B, the film's atom first); contacts within 1.17 times their covalent radii and 0.7 Å of both atoms' shortest: Si–B 12.5 per nm² at 2.01–2.25 Å, Ti–B 10.4 per nm² at 2.35–2.52 Å, Si–Mg 6.3 per nm² at 2.62–2.77 Å, Ti–Mg 4.2 per nm² at 2.83–3.10 Å", "structure": {"cell_A": [[4.377, 5.467, 0.0], [-4.377, 5.467, 0.0], [0.0, 0.0, 48.0]], "symbols": "B B Mg B B B B Mg B B B B Mg B B B B Mg B B B B Mg B B B B Mg B B B B Mg B B B B Mg B B B B Mg B B B B Mg B B B B Mg B B B B Mg B B B B Mg B B B B Mg B B B B Mg B B B B Mg B B B B Mg B B B B Mg B B B B Mg B B B B Mg B B B B Mg B B B B Mg B B B B Mg B B B B Mg B B Ti Si Si Ti Si Si Ti Si Si Ti Si Si Ti Si Si Ti Si Si Ti Si Si Ti Si Si Ti Si Si Ti Si Si Ti Si Si Ti Si Si Ti Si Si Ti Si Si", "substrate_atoms": 120, "positions_from_the_learned_potential_A": [[-0.3, 8.87, 7.31], [2.49, 3.41, 7.32], [-1.09, 5.73, 7.6], [1.09, 2.53, 7.85], [1.09, 4.27, 7.77], [1.09, 1.49, 9.2], [1.09, 5.17, 9.27], [-1.08, 8.4, 9.45], [-0.26, 6.16, 9.9], [-1.94, 6.16, 9.9], [0.26, 4.73, 10.84], [1.93, 4.73, 10.84], [1.1, 2.45, 11.39], [-1.1, 5.76, 11.47], [-1.1, 9.42, 11.53], [-1.09, 6.67, 12.96], [-1.09, 8.49, 12.99], [1.09, 5.22, 13.06], [0.25, 2.0, 13.62], [-2.44, 7.47, 13.62], [-0.25, 8.93, 14.55], [2.44, 3.46, 14.55], [-1.09, 5.71, 15.11], [1.09, 2.45, 15.18], [1.09, 4.26, 15.21], [1.09, 1.53, 16.65], [1.09, 5.18, 16.69], [-1.09, 8.44, 16.75], [-0.25, 6.2, 17.32], [-1.93, 6.2, 17.32], [0.25, 4.74, 18.24], [1.93, 4.74, 18.24], [1.09, 2.49, 18.81], [-1.09, 5.75, 18.87], [-1.09, 9.41, 18.91], [-1.09, 6.67, 20.35], [-1.09, 8.49, 20.38], [1.09, 5.22, 20.45], [0.25, 2.0, 21.01], [-2.44, 7.47, 21.01], [-0.25, 8.93, 21.94], [2.44, 3.46, 21.94], [-1.09, 5.71, 22.5], [1.09, 2.45, 22.57], [1.09, 4.26, 22.6], [1.1, 1.52, 24.04], [1.1, 5.18, 24.07], [-1.09, 8.48, 24.2], [-0.25, 6.21, 24.7], [-1.93, 6.21, 24.73], [0.27, 4.77, 25.64], [1.94, 4.75, 25.61], [0.99, 2.46, 26.21], [-1.04, 5.81, 26.26], [-1.12, 9.46, 26.39], [-1.05, 6.79, 27.66], [-1.24, 8.53, 27.87], [1.31, 5.27, 27.76], [0.24, 1.9, 28.4], [-2.51, 7.36, 28.27], [-0.3, 3.41, 7.31], [-1.89, 3.41, 7.32], [3.29, 5.73, 7.6], [1.09, 8.0, 7.85], [-3.29, 4.27, 7.77], [1.09, 6.96, 9.2], [-3.29, 5.17, 9.27], [-1.08, 2.93, 9.45], [-0.26, 0.7, 9.9], [2.44, 6.16, 9.9], [0.26, 10.19, 10.84], [-2.45, 4.73, 10.84], [1.1, 7.92, 11.39], [3.28, 5.76, 11.47], [-1.1, 3.95, 11.53], [3.28, 6.67, 12.96], [-1.09, 3.02, 12.99], [-3.28, 5.22, 13.06], [0.25, 7.47, 13.62], [1.93, 7.47, 13.62], [-0.25, 3.46, 14.55], [-1.93, 3.46, 14.55], [3.28, 5.71, 15.11], [1.09, 7.92, 15.18], [-3.28, 4.26, 15.21], [1.09, 6.99, 16.65], [-3.28, 5.18, 16.69], [-1.09, 2.98, 16.75], [-0.25, 0.73, 17.32], [2.44, 6.2, 17.32], [0.25, 10.2, 18.24], [-2.44, 4.74, 18.24], [1.09, 7.96, 18.81], [3.28, 5.75, 18.87], [-1.09, 3.94, 18.91], [3.28, 6.67, 20.35], [-1.09, 3.02, 20.38], [-3.28, 5.22, 20.45], [0.25, 7.47, 21.01], [1.93, 7.47, 21.01], [-0.25, 3.46, 21.94], [-1.93, 3.46, 21.94], [3.28, 5.71, 22.5], [1.09, 7.92, 22.57], [-3.28, 4.26, 22.6], [1.09, 7.0, 24.03], [-3.28, 5.15, 24.12], [-1.11, 3.04, 24.18], [-0.25, 0.74, 24.71], [2.45, 6.21, 24.68], [0.26, 10.24, 25.73], [-2.44, 4.79, 25.73], [1.15, 7.96, 26.21], [3.24, 5.83, 26.25], [-1.06, 4.02, 26.39], [3.21, 6.76, 27.73], [-0.99, 3.11, 27.87], [-3.42, 5.0, 28.01], [0.22, 7.62, 28.43], [1.92, 7.62, 28.48], [0.99, 3.62, 40.48], [-2.92, 6.51, 40.69], [-1.7, 3.48, 40.54], [-3.33, 4.68, 38.81], [0.38, 1.88, 38.77], [-0.62, 4.84, 38.84], [0.97, 3.63, 36.99], [-2.7, 6.4, 37.02], [-1.72, 3.48, 37.02], [-3.31, 4.67, 35.26], [0.38, 1.89, 35.26], [-0.62, 4.82, 35.26], [0.97, 3.64, 33.52], [-2.72, 6.4, 33.49], [-1.73, 3.49, 33.49], [-3.32, 4.66, 31.66], [0.35, 1.93, 31.77], [-0.63, 4.83, 31.71], [0.96, 3.53, 29.96], [-2.64, 6.49, 30.05], [-1.7, 3.45, 29.93], [3.18, 6.35, 40.48], [-0.73, 9.25, 40.69], [0.49, 6.22, 40.54], [-1.14, 7.41, 38.81], [2.57, 4.61, 38.77], [1.57, 7.57, 38.84], [3.16, 6.37, 36.99], [-0.51, 9.14, 37.02], [0.47, 6.21, 37.02], [-1.12, 7.41, 35.26], [2.57, 4.62, 35.26], [1.57, 7.56, 35.26], [3.16, 6.36, 33.51], [-0.51, 9.17, 33.5], [0.48, 6.2, 33.51], [-1.11, 7.41, 31.84], [2.55, 4.57, 31.73], [1.58, 7.56, 31.77], [3.19, 6.34, 30.09], [-0.66, 9.11, 29.83], [0.47, 6.27, 30.03]], "relaxed_positions_A": [[-0.3, 8.87, 7.31], [2.49, 3.41, 7.32], [-1.09, 5.73, 7.6], [1.09, 2.53, 7.85], [1.09, 4.27, 7.77], [1.09, 1.49, 9.2], [1.09, 5.17, 9.27], [-1.08, 8.4, 9.45], [-0.26, 6.16, 9.9], [-1.94, 6.16, 9.9], [0.26, 4.73, 10.84], [1.93, 4.73, 10.84], [1.1, 2.45, 11.39], [-1.1, 5.76, 11.47], [-1.1, 9.42, 11.53], [-1.09, 6.67, 12.96], [-1.09, 8.49, 12.99], [1.09, 5.22, 13.06], [0.25, 2.0, 13.62], [-2.44, 7.47, 13.62], [-0.25, 8.93, 14.55], [2.44, 3.46, 14.55], [-1.09, 5.71, 15.11], [1.09, 2.45, 15.18], [1.09, 4.26, 15.21], [1.09, 1.53, 16.65], [1.09, 5.18, 16.69], [-1.09, 8.44, 16.75], [-0.25, 6.2, 17.32], [-1.93, 6.2, 17.32], [0.25, 4.74, 18.24], [1.93, 4.74, 18.24], [1.09, 2.49, 18.81], [-1.09, 5.75, 18.87], [-1.09, 9.41, 18.91], [-1.09, 6.67, 20.35], [-1.09, 8.49, 20.38], [1.09, 5.22, 20.45], [0.25, 2.0, 21.01], [-2.44, 7.47, 21.01], [-0.25, 8.93, 21.94], [2.44, 3.46, 21.94], [-1.09, 5.71, 22.5], [1.09, 2.45, 22.57], [1.09, 4.26, 22.6], [1.1, 1.53, 24.05], [1.1, 5.19, 24.07], [-1.1, 8.45, 24.17], [-0.25, 6.2, 24.7], [-1.93, 6.2, 24.72], [0.27, 4.77, 25.64], [1.94, 4.75, 25.61], [1.0, 2.46, 26.21], [-1.06, 5.78, 26.25], [-1.11, 9.45, 26.35], [-1.04, 6.77, 27.64], [-1.18, 8.48, 27.81], [1.4, 5.22, 27.8], [0.24, 1.93, 28.4], [-2.5, 7.39, 28.29], [-0.3, 3.41, 7.31], [-1.89, 3.41, 7.32], [3.29, 5.73, 7.6], [1.09, 8.0, 7.85], [-3.29, 4.27, 7.77], [1.09, 6.96, 9.2], [-3.29, 5.17, 9.27], [-1.08, 2.93, 9.45], [-0.26, 0.7, 9.9], [2.44, 6.16, 9.9], [0.26, 10.19, 10.84], [-2.45, 4.73, 10.84], [1.1, 7.92, 11.39], [3.28, 5.76, 11.47], [-1.1, 3.95, 11.53], [3.28, 6.67, 12.96], [-1.09, 3.02, 12.99], [-3.28, 5.22, 13.06], [0.25, 7.47, 13.62], [1.93, 7.47, 13.62], [-0.25, 3.46, 14.55], [-1.93, 3.46, 14.55], [3.28, 5.71, 15.11], [1.09, 7.92, 15.18], [-3.28, 4.26, 15.21], [1.09, 6.99, 16.65], [-3.28, 5.18, 16.69], [-1.09, 2.98, 16.75], [-0.25, 0.73, 17.32], [2.44, 6.2, 17.32], [0.25, 10.2, 18.24], [-2.44, 4.74, 18.24], [1.09, 7.96, 18.81], [3.28, 5.75, 18.87], [-1.09, 3.94, 18.91], [3.28, 6.67, 20.35], [-1.09, 3.02, 20.38], [-3.28, 5.22, 20.45], [0.25, 7.47, 21.01], [1.93, 7.47, 21.01], [-0.25, 3.46, 21.94], [-1.93, 3.46, 21.94], [3.28, 5.71, 22.5], [1.09, 7.92, 22.57], [-3.28, 4.26, 22.6], [1.1, 7.01, 24.04], [-3.28, 5.17, 24.1], [-1.1, 3.02, 24.16], [-0.25, 0.74, 24.7], [2.45, 6.2, 24.68], [0.26, 10.23, 25.69], [-2.44, 4.78, 25.71], [1.16, 7.95, 26.22], [3.26, 5.81, 26.23], [-1.06, 3.99, 26.36], [3.21, 6.76, 27.71], [-1.01, 3.08, 27.83], [-3.6, 5.04, 27.99], [0.23, 7.6, 28.42], [1.93, 7.61, 28.46], [0.97, 3.56, 40.55], [-2.93, 6.46, 40.76], [-1.72, 3.43, 40.61], [-3.35, 4.62, 38.88], [0.36, 1.82, 38.84], [-0.63, 4.78, 38.91], [0.96, 3.58, 37.06], [-2.71, 6.35, 37.09], [-1.74, 3.42, 37.09], [-3.33, 4.62, 35.33], [0.36, 1.83, 35.33], [-0.63, 4.77, 35.33], [0.96, 3.58, 33.57], [-2.76, 6.36, 33.54], [-1.76, 3.43, 33.52], [-3.34, 4.61, 31.69], [0.35, 1.86, 31.8], [-0.64, 4.78, 31.74], [0.94, 3.5, 30.01], [-2.64, 6.44, 30.05], [-1.71, 3.42, 29.93], [3.16, 6.3, 40.55], [-0.74, 9.19, 40.76], [0.47, 6.16, 40.61], [-1.16, 7.36, 38.88], [2.55, 4.56, 38.84], [1.56, 7.51, 38.91], [3.14, 6.31, 37.06], [-0.52, 9.08, 37.09], [0.45, 6.16, 37.09], [-1.14, 7.35, 35.33], [2.55, 4.57, 35.33], [1.56, 7.5, 35.33], [3.15, 6.3, 33.56], [-0.55, 9.12, 33.55], [0.46, 6.15, 33.54], [-1.15, 7.37, 31.86], [2.56, 4.53, 31.76], [1.58, 7.5, 31.76], [3.19, 6.3, 30.09], [-0.72, 9.07, 29.83], [0.43, 6.23, 30.02]], "largest_force_eV_per_A": 0.063}, "notes_on_the_results": {"warnings": ["Alone, the slab of MgB₄ has states deep in its gap, as a face that isn't fully reconstructed does. Its bare levels, the dipole and the work may therefore be far from a real surface's, and so may the line-up where the crystals hardly bond.", "The Fermi level has reached r²SCAN's own valence band, whose carriers hold it back, so the barriers are less sure. The edges are read just behind the relaxed atoms.", "A negative barrier's size isn't reliable, since the edges were corrected after the charge had settled, and the k-mesh misses the band's extremum. It means that there is little or no barrier, and that the other is about the gap."]}, "run_times": ["structure search with the learned potential PET-MAD and D3 (162 atoms): 433 s on 16 vCPUs (AMD EPYC).", "r²SCAN+rVV10 potentials and edges of a bulk crystal in our DFT code (20 atoms): 4 s on 16 vCPUs (AMD EPYC).", "HSE06 band edges of a bulk crystal in our DFT code (20 atoms): 6 s on 16 vCPUs (AMD EPYC).", "r²SCAN+rVV10 relaxation of a slab in our DFT code, 5 runs (42 to 162 atoms): 40 to 154 s each on 16 vCPUs (AMD EPYC, Intel Xeon).", "r²SCAN+rVV10 single point of a slab in our DFT code, 5 runs (42 to 162 atoms): 31 to 551 s each on 16 vCPUs (AMD EPYC)."]}